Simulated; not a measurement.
{"property": "how strain changes a point defect's energies", "host": "crystalline InGaZnO4 with Ga and Zn ordered", "formula": "InGaZnO4", "defect": "Sn on a site of Ga paired with an interstitial F", "symbol": "Sn_Ga–F_i", "method": "Plane-wave PAW DFT, in a supercell of 168 sites with one k-point away from Γ, Gaussian smearing of 0.01 eV and no symmetry, at 0 K and without vibrations, dispersion or spin–orbit coupling. Each charge starts from its own lowest site, structure and spin, which a search of many sites, rebonded shapes and random moves had found in r²SCAN and HSE06, without strain and with an older build. HSE06 relaxed the atoms to 0.005 eV/Å without strain, and to 0.01 at each strain of the series. DD-r²SCAN and r²SCAN each moved the atoms again, without strain. Each method has its own lattice and elastic constants, and its cutoff's middle is 510 eV in HSE06, 570 eV in DD-r²SCAN and 570 eV in r²SCAN. DD-r²SCAN is a dielectric-dependent global hybrid on r²SCAN, whose 24.7% of exact exchange is the inverse of r²SCAN's optical permittivity. Each relaxed cell was searched for lower electronic states, with an open shell's net spin held. A strained one starts from the unstrained structure and magnetic order, so another form may come lower under strain. Dipoles come from the stress less the perfect supercell's, averaged over the defect's own symmetry. Charged formation energies have Kumagai and Oba's correction, with r²SCAN's static permittivity and its slope in the strain. Their dipoles take the band edge's own slope, in place of the program's estimated offset.", "known_error": "Against measurements, and as a share of their mean size, HSE06 missed the volumes of 12 dopants in Si, Ge, GaAs and diamond by 20% on average, the pressure shifts of 16 levels in Si, Ge, GaAs and InP by 19%, and the traceless dipoles of 6 defects in Si and diamond by 26%, with every clear sign right. Most of those levels' shifts are largely the band's own. No other host was checked, and so no oxide or nitride.", "definitions": "Strain and stress are positive in tension. The conventional cell's a lies along x and its b in the plane of x and y, and tensors are listed as xx, yy, zz, yz, xz and xy. The elastic dipole is minus the formation energy's slope in the strain, with the atoms' chemical potentials fixed. The relaxation volume is that energy's slope in the pressure, where 1 Å³ is 6.24 meV/GPa. It's the crystal's change of volume at a fixed number of sites. An atom's listed neighbours are only its nearest, and may leave out bonds that are over about a tenth longer. A charged defect's values depend on where its electrons go, and have the Fermi level tied to the valence band's top unless they name the conduction band. Where a strain splits either edge, dipoles and slopes take its mean, while the series takes the highest valence state and the lowest conduction one. Under biaxial strain the crystal is a film on the named plane with a free face, and under uniaxial stress a bar along the named direction with free sides, both by linear elasticity. The values hold only for the printed form and its copies under the host's symmetry. Any form on an unlike site or along an unlike bond wasn't strained, though it can lie close in energy and have slopes of the other sign.", "notes": ["All the methods share a supercell and k-point that needn't have the host's symmetry. Where an unpaired electron has nearly equal orbitals to choose from, that can pick one or turn the dipole."], "host_crystal": {"space_group": "P2/m", "a_b_c_Å": {"HSE06": [5.751, 3.292, 8.862], "DD-r²SCAN": [5.718, 3.272, 8.774], "r²SCAN": [5.758, 3.296, 8.828]}, "β_in_HSE06_degrees": 103.1, "volume_per_atom_Å3": {"HSE06": 11.67, "DD-r²SCAN": 11.42, "r²SCAN": 11.65}, "bulk_modulus_GPa": {"HSE06": 171, "DD-r²SCAN": 189, "r²SCAN": 176}, "elastic_constants_in_HSE06_GPa": {"C11": 278, "C12": 146, "C13": 133, "C15": 8, "C22": 283, "C23": 132, "C25": -10, "C33": 206, "C35": 2, "C44": 73, "C46": -11, "C55": 71, "C66": 66}, "band_gap_eV": {"HSE06": 3.03, "DD-r²SCAN": 4.2, "r²SCAN": 1.79}, "gap_under_pressure_meV_per_GPa": {"HSE06": 23.1, "DD-r²SCAN": 23.0, "r²SCAN": 19.7}, "dipole_to_add_per_unit_charge_for_the_conduction_band_in_HSE06_eV": [6.1, 8.3, 1.0, 0.0, 0.0, 0.0]}, "states": [{"charge": 1, "net_spin_μB": 1, "structure_in_HSE06": {"point_group_within_0.04_Å": "1", "in_words": "One Sn has 5 O at 2.00 to 2.12 Å and 1 F at 2.08 Å, and lies on a site of Ga, which in the perfect crystal has 5 neighbours at a mean 1.96 Å. One F lies between the sites, with 2 Zn at 1.95 Å, 1 Sn at 2.08 Å and 1 O at 2.29 Å. The host's other largest moves are O by 0.53 Å. The largest moments, in μB, are 0.51 on O and 0.40 on O.", "nearest_atoms_Å": ["Sn 1.03 0.00 0.08", "F -1.04 0.00 -0.07", "Zn -1.70 -1.84 -0.01", "Zn -1.72 1.83 -0.01", "O 3.02 0.00 0.36", "O 1.13 0.00 -1.93", "O 0.33 1.88 0.31", "O 0.34 -1.88 0.29", "O 1.12 0.00 2.20", "O -3.21 0.03 0.65", "O -4.58 0.01 2.40"]}, "Bader_charges_and_volumes_in_HSE06": "Sn +2.60 e and 10.0 Å³; F -0.78 e and 9.8 Å³; the perfect host's Ga +1.99 e and 8.0 Å³; the perfect host's In +1.98 e and 11.6 Å³; the perfect host's O -1.33 e and 13.1 Å³; the perfect host's Zn +1.35 e and 9.8 Å³", "elastic_dipole_eV": {"HSE06": [21.4, 20.2, 20.9, 0.1, 2.2, 0.1], "DD-r²SCAN": [22.3, 21.4, 21.8, 0.1, 2.3, 0.1], "r²SCAN": [21.1, 20.2, 20.9, 0.1, 2.1, 0.1]}, "relaxation_volume_Å3": {"HSE06": 19.5, "DD-r²SCAN": 18.5, "r²SCAN": 18.9}, "relaxation_volume_with_the_Fermi_level_at_the_conduction_band_Å3": {"HSE06": 23.2, "DD-r²SCAN": 22.2, "r²SCAN": 22.1}, "slopes_of_the_formation_energy": {"meV_per_%_of_biaxial_strain": {"(0 0 1)": {"HSE06": -148, "DD-r²SCAN": -170, "r²SCAN": -157}}, "meV_per_%_of_strain_under_uniaxial_stress": {"[1 0 0]": {"HSE06": -54, "DD-r²SCAN": -58, "r²SCAN": -53}}}}, {"charge": 0, "net_spin_μB": 0, "structure_in_HSE06": {"point_group_within_0.1_Å": "m", "in_words": "One Sn has 5 O at 2.00 to 2.14 Å and 1 F at 2.02 Å, and lies on a site of Ga, which in the perfect crystal has 5 neighbours at a mean 1.96 Å. One F lies between the sites, with 1 Sn at 2.02 Å, 2 Zn at 2.03 Å and 3 O at 2.39 Å.", "nearest_atoms_Å": ["Sn 0.94 0.00 0.36", "F -0.94 0.00 -0.36", "O 2.92 -0.01 0.66", "O 1.13 0.00 -1.67", "O 0.16 1.85 0.67", "Zn -1.94 -1.66 0.27", "Zn -1.94 1.66 0.27", "O 0.17 -1.85 0.67", "O 1.01 0.00 2.50", "O -3.06 0.00 0.75"]}, "Bader_charges_and_volumes_in_HSE06": "Sn +2.59 e and 10.2 Å³; F -0.80 e and 9.4 Å³", "elastic_dipole_eV": {"HSE06": [17.2, 18.1, 13.0, 0.0, 0.4, 0.0], "DD-r²SCAN": [18.0, 19.1, 13.5, 0.0, 0.5, 0.0], "r²SCAN": [17.1, 18.1, 13.0, 0.0, 0.4, 0.0]}, "relaxation_volume_Å3": {"HSE06": 14.3, "DD-r²SCAN": 13.6, "r²SCAN": 14.1}, "slopes_of_the_formation_energy": {"meV_per_%_of_biaxial_strain": {"(0 0 1)": {"HSE06": -186, "DD-r²SCAN": -205, "r²SCAN": -192}}, "meV_per_%_of_strain_under_uniaxial_stress": {"[1 0 0]": {"HSE06": -57, "DD-r²SCAN": -59, "r²SCAN": -56}}}}], "levels": [{"transition": "(+1/0)", "notes": ["In r²SCAN it lies outside the gap."], "above_the_valence_band_eV": {"HSE06": 0.64, "DD-r²SCAN": 1.15, "r²SCAN": -0.16}, "growth_of_its_distance_from_the_valence_band_meV_per_GPa": {"HSE06": -33, "DD-r²SCAN": -30, "r²SCAN": -30}, "growth_of_its_distance_from_the_conduction_band_meV_per_GPa": {"HSE06": 56, "DD-r²SCAN": 53, "r²SCAN": 50}}], "agreement_of_the_methods": "Each of the defect's volumes and slopes has 3 methods. Of the 9 that aren't close to zero, they agree on every sign, and their range is a median 8% of the largest size. They agree on the order of the charges' volumes.", "series_in_HSE06": {"hydrostatic_pressure": {"volume_change_%": [-1.5, 0.0, 1.5], "pressure_GPa": [2.68, 0.0, -2.45], "band_gap_eV": [3.092, 3.032, 2.974], "charge_+1": {"change_in_formation_energy_meV": [314, 0, -308], "the_same_at_the_conduction_band_meV": [374, 0, -367], "mean_distance_from_Sn_to_its_5_nearest_O_Å": [2.029, 2.036, 2.044], "mean_distance_from_F_to_its_2_nearest_Zn_Å": [1.947, 1.952, 1.959]}, "charge_0": {"change_in_formation_energy_meV": [230, 0, -228], "mean_distance_from_Sn_to_its_5_nearest_O_Å": [2.039, 2.046, 2.054], "mean_distance_from_F_to_its_1_nearest_Sn_Å": [2.014, 2.017, 2.02]}, "(+1/0)_above_the_valence_band_eV": [0.561, 0.645, 0.726]}, "biaxial_strain_on_(0 0 1)": {"strain_%": [-2.0, -1.0, 0.0, 1.0, 2.0], "stress_GPa": [-5.47, -2.64, 0.0, 2.47, 4.77], "volume_change_per_unit_strain": 0.71, "band_gap_eV": [3.303, 3.166, 3.032, 2.904, 2.783], "rise_of_the_valence_top_beyond_its_mean_slope_meV": [0, 0, 0, -1, -5], "charge_+1": {"change_in_formation_energy_meV": [336, 159, 0, -142, -270], "the_same_at_the_conduction_band_meV": [606, 292, 0, -271, -519], "mean_distance_from_Sn_to_its_5_nearest_O_Å": [2.035, 2.035, 2.036, 2.037, 2.039], "mean_distance_from_F_to_its_2_nearest_Zn_Å": [1.93, 1.94, 1.952, 1.966, 1.982]}, "charge_0": {"change_in_formation_energy_meV": [384, 189, 0, -184, -365], "mean_distance_from_Sn_to_its_5_nearest_O_Å": [2.048, 2.047, 2.046, 2.046, 2.045], "mean_distance_from_F_to_its_1_nearest_Sn_Å": [2.018, 2.017, 2.017, 2.017, 2.016]}, "(+1/0)_above_the_valence_band_eV": [0.693, 0.675, 0.645, 0.603, 0.549]}, "uniaxial_stress_along_[1 0 0]": {"strain_%": [-1.0, 0.0, 1.0], "stress_GPa": [-1.73, 0.0, 1.7], "volume_change_per_unit_strain": 0.24, "band_gap_eV": [3.063, 3.032, 3.002], "charge_+1": {"change_in_formation_energy_meV": [57, 0, -54], "the_same_at_the_conduction_band_meV": [87, 0, -84], "mean_distance_from_Sn_to_its_5_nearest_O_Å": [2.036, 2.036, 2.036], "mean_distance_from_F_to_its_2_nearest_Zn_Å": [1.954, 1.952, 1.951]}, "charge_0": {"change_in_formation_energy_meV": [58, 0, -56], "mean_distance_from_Sn_to_its_5_nearest_O_Å": [2.047, 2.046, 2.046], "mean_distance_from_F_to_its_1_nearest_Sn_Å": [2.014, 2.017, 2.021]}, "(+1/0)_above_the_valence_band_eV": [0.646, 0.645, 0.643]}}, "run_times": ["HSE06 relaxation and search for lower states of the perfect supercell, in the DFT code (168 atoms): 39 s on one H100.", "HSE06 relaxation and search for lower states, in the DFT code, 2 runs (169 atoms): 31 to 51 s each on one H200.", "HSE06 relaxations and searches for lower states under strain of the perfect supercell, in the DFT code, 3 runs (168 atoms): 62 to 110 s each on one H200.", "HSE06 relaxations and searches for lower states under strain, in the DFT code, 2 runs (169 atoms): 233 to 281 s each on one H200.", "DD-r²SCAN relaxation and search for lower states of the perfect supercell, in the DFT code (168 atoms): 48 s on one H200.", "DD-r²SCAN relaxation and search for lower states, in the DFT code, 2 runs (169 atoms): 50 to 55 s each on one H200.", "r²SCAN relaxation and search for lower states of the perfect supercell, in the DFT code (168 atoms): 88 s on 16 vCPUs (AMD EPYC).", "r²SCAN relaxation and search for lower states, in the DFT code, 2 runs (169 atoms): 102 to 263 s each on 16 vCPUs (AMD EPYC)."]}